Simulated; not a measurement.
{"material": "Pnma LaYO₃(100) on P2₁/c Pb₂O₃(10-1)", "family": "junctions of semiconductors and insulators", "design": {"substrate": "Pb2O3", "film": "LaYO3", "fit": 1}, "method": "One abrupt interface between two stoichiometric slabs in vacuum, at 0 K, with the film strained to the substrate. Indices are on the axes of each space group's standard setting. Each crystal was relaxed beforehand in r²SCAN+rVV10 in VASP. The learned potential PET-MAD ranked its faces and endings, and with D3 chose the arrangement, and but for magnetic metals and some other magnets set the film's thinning and inner displacements and each slab's far face, which DFT holds as they are. r²SCAN+rVV10 in our DFT code (PAW, 480 eV, dipole correction) relaxed up to 6 Å on each side of the interface, and the same atoms of each slab alone, for up to three pairs of endings. The values are those of the pair with the highest work of separation less the cost of its two cuts, which is the potential's less what the bare slabs gain in DFT. Band edges are those of the unstrained bulk crystals in HSE06, plus any spin–orbit shift from r²SCAN in VASP, lined up by the atoms' potentials in each slab's middle, and followed to the interface along any field there.", "check_against_measurements": {"summary": "The valence offsets were compared with published measurements on 103 pairs, whatever face was measured, and the conduction offsets on 40, many of them derived from measured gaps. They were 0.91 and 0.93 eV off (root mean square). Half of the valence offsets were within 0.38 eV, but 19 missed by over 1 eV, and the worst by 3.9 eV. Sorted afterwards, those with a face that is said to be made neutral by a partly filled plane, or with a warning of a field, did no better than predicting no change, and those with a gap of over 6 eV were about 1.2 eV off. The work and the dipole are unchecked. About a fifth of the library was added after this comparison: most of its magnets, ordered alloys and semimetals, every crystal of over 24 atoms, and those with Pr, Nd or a noble gas.", "properties": {"valence offset": {"bar": "missed, with a mean error in a change of 0.92 eV, against a bar of 0.35 and 1.76 for predicting no change", "least_change_taken_as_resolved": "0.95 eV"}, "conduction offset": {"bar": "missed, with a mean error in a change of 0.70 eV, against a bar of 0.35 and 1.42 for predicting no change", "least_change_taken_as_resolved": "0.95 eV"}}}, "warnings": ["Nothing tests how far the two crystals would react in time, or whether this interface could be grown. Other faces, endings or oxygen contents can give very different values."], "substrate": {"formula": "Pb2O3", "space_group": "P2_1/c", "lattice_lengths_A": [7.562, 5.659, 7.824], "face": "(10-1)", "cells_in_the_ending": 1, "outer_planes_before_relaxing": "O, O₂ at 0.5 Å, Pb₂ at 1.1 Å, Pb₂ at 1.5 Å", "on_the_relaxed_bare_face": "each element's outermost atom lies at a depth of 0.0 Å for O and 0.9 Å for Pb", "hse06_gap_eV": 1.99, "r2scan_rvv10_gap_without_spin_orbit_coupling_eV": 1.41, "spin_orbit_coupling_included": true, "bare_ionisation_energy_eV": 6.59, "bare_electron_affinity_eV": 4.6}, "film": {"formula": "LaYO3", "space_group": "Pnma", "lattice_lengths_A": [6.075, 8.487, 5.868], "face": "(100)", "cells_in_the_ending": 1, "outer_planes_before_relaxing": "O₂, LaO at 0.8 Å, Y₂ at 1.2 Å, LaO at 1.5 Å", "on_the_relaxed_bare_face": "each element's outermost atom lies at a depth of 0.0 Å for O, 0.6 Å for La and 0.8 Å for Y", "note": "The lattice lengths are the unstrained crystal's, and the bare levels the strained film's.", "hse06_gap_eV": 6.36, "r2scan_rvv10_gap_without_spin_orbit_coupling_eV": 4.99, "spin_orbit_coupling_included": true, "bare_ionisation_energy_eV": 6.56, "bare_electron_affinity_eV": 0.21}, "fit": "1 cell of LaYO₃(100) on 1 of Pb₂O₃(10-1), with [001] along [010], in 48.0 Å² and 130 atoms; the film is strained by +0.0% and −3.6% in the plane and +1.6% along its normal", "values": {"valence_offset_eV": -0.45, "conduction_offset_eV": 3.92, "work_of_separation_J_per_m2": 2.0, "shortest_distance_across_A": 2.14, "interface_dipole_eV": -0.48, "alignment": "straddling (type I), with the lower conduction edge in Pb₂O₃ and the higher valence edge in Pb₂O₃"}, "standard_errors": {}, "definitions": {"valence_offset_eV": "The film's valence edge less the substrate's.", "conduction_offset_eV": "The film's conduction edge less the substrate's.", "work_of_separation_J_per_m2": "The energy to part the interface into two relaxed slabs, with the film still strained.", "shortest_distance_across_A": "The shortest distance between an atom of the substrate and one of the film.", "interface_dipole_eV": "How far joining raises the film's levels against the substrate's, from where a common vacuum level puts them."}, "search": ["the learned potential PET-MAD, with D3's dispersion, relaxed 32 placings, and has a work of separation of 2.13 J/m² for this one", "Pb₂O₃ ends, before relaxing and in one cell of its face, in O, O₂ at 0.5 Å, Pb₂ at 1.1 Å, Pb₂ at 1.5 Å", "LaYO₃ ends, before relaxing and in one cell of its face, in O₂, LaO at 0.8 Å, Y₂ at 1.2 Å, LaO at 1.5 Å"], "other_endings": [], "bonding": "shortest distance across 2.14 Å (O–Pb, the film's atom first); contacts within 1.17 times their covalent radii and 0.7 Å of both atoms' shortest: O–Pb 4.2 per nm² at 2.14–2.26 Å, Y–O 4.2 per nm² at 2.31–2.40 Å, La–O 6.2 per nm² at 2.52–3.06 Å", "structure": {"cell_A": [[5.659, 0.0, 0.0], [0.0, 8.49, 0.0], [0.0, 0.0, 53.76]], "symbols": "O O O Pb Pb Pb Pb O O O O O O Pb Pb Pb Pb O O O O O O Pb Pb Pb Pb O O O O O O Pb Pb Pb Pb O O O O O O Pb Pb Pb Pb O O O O O O Pb Pb Pb Pb O O O O O O Pb Pb Pb Pb O O O O O O La Y Y La O O O O O O La Y Y La O O O O O O La Y Y La O O O O O O La Y Y La O O O O O O La Y Y La O O O O O O La Y Y La O O O", "substrate_atoms": 70, "positions_from_the_learned_potential_A": [[2.23, 5.74, 7.04], [4.98, 4.03, 7.26], [2.04, 2.29, 7.59], [4.13, 1.86, 7.98], [4.07, 5.79, 8.06], [1.28, 4.14, 8.16], [1.31, 7.99, 8.14], [3.53, 7.78, 8.66], [0.3, 6.04, 9.05], [3.04, 4.65, 9.56], [0.34, 3.17, 9.95], [3.41, 1.76, 10.3], [0.76, 0.1, 10.43], [4.25, 8.08, 11.01], [4.23, 3.64, 11.12], [1.45, 1.86, 11.38], [1.47, 5.86, 11.46], [4.93, 5.43, 11.97], [2.31, 3.71, 12.15], [5.28, 2.35, 12.57], [2.45, 0.83, 13.12], [5.14, 7.97, 13.54], [2.11, 6.28, 13.79], [4.3, 5.81, 14.24], [4.27, 1.36, 14.27], [1.39, 8.08, 14.63], [1.36, 3.63, 14.66], [3.55, 3.16, 15.11], [0.52, 1.46, 15.36], [3.21, 0.11, 15.78], [0.38, 7.08, 16.33], [3.35, 5.73, 16.75], [0.72, 4.04, 16.99], [4.19, 3.57, 17.45], [4.22, 7.61, 17.48], [1.44, 5.84, 17.84], [1.47, 1.39, 17.86], [4.94, 0.91, 18.32], [2.31, 7.71, 18.57], [5.28, 6.36, 18.98], [2.45, 4.84, 19.53], [5.14, 3.49, 19.95], [2.11, 1.8, 20.2], [4.3, 1.32, 20.66], [4.27, 5.36, 20.68], [1.39, 3.6, 21.04], [1.36, 7.64, 21.07], [3.55, 7.16, 21.52], [0.52, 5.47, 21.77], [3.21, 4.12, 22.19], [0.38, 2.6, 22.74], [3.35, 1.25, 23.16], [0.74, 8.06, 23.44], [4.18, 7.62, 23.82], [4.23, 3.12, 23.86], [1.45, 1.37, 24.26], [1.48, 5.42, 24.21], [4.95, 4.92, 24.78], [2.35, 3.24, 24.95], [5.25, 1.9, 25.42], [2.51, 0.37, 25.94], [5.18, 7.47, 26.43], [2.19, 5.81, 26.61], [4.37, 5.39, 26.97], [4.27, 0.92, 27.13], [1.45, 7.6, 27.44], [1.41, 3.24, 27.41], [3.43, 2.53, 28.32], [0.58, 1.07, 28.02], [3.23, 8.17, 28.62], [3.72, 7.56, 46.72], [3.72, 3.05, 46.72], [0.96, 1.06, 46.23], [4.4, 5.3, 46.12], [1.71, 3.09, 45.84], [1.71, 7.52, 45.85], [4.42, 1.06, 45.69], [2.16, 5.3, 45.7], [5.6, 6.78, 44.64], [5.6, 3.83, 44.64], [2.6, 7.97, 43.96], [2.61, 2.63, 43.96], [5.15, 1.06, 43.25], [1.44, 5.3, 43.19], [4.44, 3.17, 42.83], [4.44, 7.43, 42.83], [1.7, 1.06, 42.45], [3.71, 5.3, 42.5], [0.52, 6.81, 41.61], [0.52, 3.79, 41.61], [3.35, 8.04, 40.94], [3.35, 2.57, 40.94], [0.86, 1.06, 40.1], [4.54, 5.3, 40.08], [1.59, 3.18, 39.73], [1.59, 7.43, 39.73], [4.3, 1.06, 39.38], [2.32, 5.3, 39.36], [5.49, 6.82, 38.53], [5.49, 3.79, 38.52], [2.66, 8.04, 37.86], [2.65, 2.57, 37.85], [5.15, 1.06, 37.02], [1.47, 5.3, 37.0], [4.42, 3.18, 36.65], [4.42, 7.43, 36.65], [1.71, 1.06, 36.3], [3.69, 5.3, 36.28], [0.52, 6.81, 35.44], [0.52, 3.79, 35.44], [3.35, 8.04, 34.78], [3.35, 2.57, 34.77], [0.87, 1.06, 33.95], [4.54, 5.29, 33.85], [1.59, 3.17, 33.56], [1.6, 7.43, 33.56], [4.29, 1.07, 33.15], [2.3, 5.3, 33.25], [5.49, 6.82, 32.34], [5.46, 3.72, 32.36], [2.72, 8.02, 31.73], [2.77, 2.59, 31.75], [5.08, 1.04, 30.86], [1.51, 5.3, 30.89], [4.43, 3.2, 30.35], [4.42, 7.37, 30.4], [1.65, 1.1, 30.26], [3.71, 5.28, 30.23], [0.73, 7.0, 29.39], [0.85, 3.47, 29.63]], "relaxed_positions_A": [[2.23, 5.74, 7.04], [4.98, 4.03, 7.26], [2.04, 2.29, 7.59], [4.13, 1.86, 7.98], [4.07, 5.79, 8.06], [1.28, 4.14, 8.16], [1.31, 7.99, 8.14], [3.53, 7.78, 8.66], [0.3, 6.04, 9.05], [3.04, 4.65, 9.56], [0.34, 3.17, 9.95], [3.41, 1.76, 10.3], [0.76, 0.1, 10.43], [4.25, 8.08, 11.01], [4.23, 3.64, 11.12], [1.45, 1.86, 11.38], [1.47, 5.86, 11.46], [4.93, 5.43, 11.97], [2.31, 3.71, 12.15], [5.28, 2.35, 12.57], [2.45, 0.83, 13.12], [5.14, 7.97, 13.54], [2.11, 6.28, 13.79], [4.3, 5.81, 14.24], [4.27, 1.36, 14.27], [1.39, 8.08, 14.63], [1.36, 3.63, 14.66], [3.55, 3.16, 15.11], [0.52, 1.46, 15.36], [3.21, 0.11, 15.78], [0.38, 7.08, 16.33], [3.35, 5.73, 16.75], [0.72, 4.04, 16.99], [4.19, 3.57, 17.45], [4.22, 7.61, 17.48], [1.44, 5.84, 17.84], [1.47, 1.39, 17.86], [4.94, 0.91, 18.32], [2.31, 7.71, 18.57], [5.28, 6.36, 18.98], [2.45, 4.84, 19.53], [5.14, 3.49, 19.95], [2.11, 1.8, 20.2], [4.3, 1.32, 20.66], [4.27, 5.36, 20.68], [1.39, 3.6, 21.04], [1.36, 7.64, 21.07], [3.55, 7.16, 21.52], [0.52, 5.47, 21.77], [3.21, 4.12, 22.19], [0.38, 2.6, 22.74], [3.35, 1.25, 23.16], [0.72, 8.07, 23.41], [4.18, 7.62, 23.87], [4.23, 3.12, 23.88], [1.45, 1.36, 24.27], [1.47, 5.4, 24.26], [4.96, 4.9, 24.8], [2.34, 3.24, 24.93], [5.24, 1.85, 25.38], [2.53, 0.33, 25.89], [5.17, 7.47, 26.39], [2.2, 5.82, 26.58], [4.35, 5.41, 27.05], [4.27, 0.91, 27.14], [1.44, 7.6, 27.42], [1.4, 3.24, 27.43], [3.43, 2.53, 28.27], [0.6, 1.07, 27.97], [3.23, 8.15, 28.59], [3.71, 7.54, 46.7], [3.72, 3.04, 46.7], [0.96, 1.04, 46.21], [4.39, 5.29, 46.1], [1.71, 3.08, 45.82], [1.71, 7.5, 45.83], [4.41, 1.05, 45.68], [2.15, 5.29, 45.68], [5.6, 6.77, 44.62], [5.6, 3.82, 44.62], [2.6, 7.96, 43.94], [2.6, 2.62, 43.94], [5.15, 1.05, 43.23], [1.44, 5.29, 43.17], [4.44, 3.16, 42.81], [4.43, 7.42, 42.81], [1.69, 1.05, 42.43], [3.71, 5.29, 42.48], [0.51, 6.8, 41.59], [0.52, 3.78, 41.59], [3.34, 8.03, 40.92], [3.35, 2.56, 40.92], [0.85, 1.05, 40.08], [4.53, 5.29, 40.06], [1.58, 3.17, 39.71], [1.59, 7.41, 39.71], [4.3, 1.05, 39.36], [2.31, 5.29, 39.34], [5.48, 6.8, 38.51], [5.48, 3.78, 38.5], [2.65, 8.03, 37.84], [2.65, 2.56, 37.83], [5.14, 1.05, 37.0], [1.47, 5.29, 36.98], [4.41, 3.17, 36.63], [4.41, 7.41, 36.63], [1.7, 1.05, 36.28], [3.68, 5.29, 36.26], [0.51, 6.8, 35.42], [0.52, 3.78, 35.42], [3.34, 8.03, 34.76], [3.35, 2.56, 34.75], [0.87, 1.05, 33.86], [4.54, 5.28, 33.87], [1.58, 3.16, 33.56], [1.59, 7.42, 33.56], [4.29, 1.06, 33.15], [2.3, 5.29, 33.21], [5.49, 6.82, 32.3], [5.47, 3.73, 32.32], [2.69, 7.96, 31.69], [2.75, 2.59, 31.71], [5.05, 1.03, 30.8], [1.51, 5.29, 30.89], [4.42, 3.2, 30.35], [4.41, 7.35, 30.41], [1.63, 1.08, 30.27], [3.69, 5.27, 30.12], [0.7, 6.97, 29.33], [0.83, 3.46, 29.6]], "largest_force_eV_per_A": 0.062}, "run_times": ["structure search with the learned potential PET-MAD and D3 (130 atoms): 354 s on 16 vCPUs (AMD EPYC).", "r²SCAN+rVV10 potentials and edges of a bulk crystal in our DFT code, 2 runs (20 atoms): 8 to 25 s each on 16 vCPUs (AMD EPYC, Intel Xeon).", "HSE06 band edges of a bulk crystal in our DFT code, 2 runs (20 atoms): 13 to 29 s each on 60 vCPUs (AMD EPYC).", "r²SCAN+rVV10 relaxation of a slab in our DFT code, 3 runs (60 to 130 atoms): 70 to 596 s each on 16 vCPUs (Intel Xeon).", "r²SCAN+rVV10 single point of a slab in our DFT code, 3 runs (60 to 130 atoms): 55 to 226 s each on 16 vCPUs (Intel Xeon)."]}